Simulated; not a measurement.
{"series": "Pt clusters on bare TiC(100)", "what_changes": "the number of atoms", "about": "These values are gathered from the members' own records, and the series may have further members that aren't given here. A pair of members is compared in the methods that have both. The methods disagree on it if two put it in opposite orders, each by more than any stated margin, and it's otherwise too close to tell if one is within that margin. Signs are counted likewise. A percentage is null where the mean size is within the margin. Agreement between methods doesn't show that they're right.", "quantities": [{"quantity": "heaped less flat, for the whole cluster (positive if flat is lower), in eV", "methods_and_checks": ["Slab DFT in our DFT code, on the lowest flat and heaped clusters that a search with learned potentials and DFT found. Each semilocal method relaxed those, and any hybrid's or VASP's values are single points. A positive binding is a gain. One that breaks or much stretches a bond of the slab counts as reacted, and is used only where no other was found, or where most clusters react. A cluster is heaped if an atom sits on top of others, or stands over 1.2 Å above one and clearly further from the slab, so an upright one counts. Any other is called flat, and can be tilted, puckered or even three-dimensional. Either may be a saddle. This method missed our own marks against measurements. In r²SCAN+rVV10, dimers' binding on metals had a median error of 47% (0.09 eV; always guessing the measured median gives 34%), too strong in 6 of 14, with the right sign in 10 of 11 changes over 0.1 eV. Lone atoms' binding, nearly all on metals, had a median error of 26% (0.53 eV; always guessing the measured median gives 15%), too strong in 21 of 26, with the right sign in 48 of 62 changes over 0.1 eV. Whether the flat cluster of six is the lower gave the observed wetting in 50 of 59 pairs, and wrongly said 'wets' in 9 and 'does not wet' in 0, while guessing that metals alone are wetted gets 50. No nitride, silica or passivated face was among these. The search can miss a form's lowest cluster, and the slab, its mesh or a sheet's cell can be too small. A search of twice the effort from another seed, on 25 random pairs whose surface mostly stays intact, ended over 0.1 eV lower for 8 of 129 structures and as much higher for 1 (by at most 1.2 eV, or 11% of that one's binding against free atoms). It found 6 forms that the first hadn't, and missed 3. With a denser mesh (and a metal one layer thicker) or a wider sheet, the binding per atom of 12 clusters of four against free atoms moved by at most 0.09 eV (2%). Heaped less flat moved by at most 0.11 eV (10% of its mean size), but for one case whose new search missed the lowest heap, by 2.0 eV."], "members": [{"member": "2 atoms", "note": "Its own record lists doubts.", "r²SCAN+rVV10": 2.48, "RPBE": 1.79, "PBEsol": 2.49}, {"member": "3 atoms", "note": "Its own record lists doubts.", "r²SCAN+rVV10": 1.13, "RPBE": 0.69, "PBEsol": 1.1}, {"member": "4 atoms", "note": "Its own record lists doubts.", "r²SCAN+rVV10": 0.28, "RPBE": 0.08, "PBEsol": 0.23}, {"member": "5 atoms", "note": "Its own record lists doubts.", "r²SCAN+rVV10": -0.52, "RPBE": -0.65, "PBEsol": -0.51}, {"member": "6 atoms", "note": "Its own record lists doubts.", "r²SCAN+rVV10": -0.32, "RPBE": -0.5, "PBEsol": -0.22}], "agreement": {"margin": 0.05, "all methods": {"on_each_member's_sign": {"agree": 5, "disagree": 0}, "on_each_pair's_order": {"agree": 10, "disagree": 0}}, "RPBE against r²SCAN+rVV10": {"on_each_member's_sign": {"agree": 5, "disagree": 0}, "on_each_pair's_order": {"agree": 10, "disagree": 0}, "mean_difference": -0.328, "mean_absolute_difference_as_percent_of_the_mean_size": 34.7, "mean_absolute_difference_in_changes_between_members_as_percent_of_their_mean_size": 18.5}, "PBEsol against r²SCAN+rVV10": {"on_each_member's_sign": {"agree": 5, "disagree": 0}, "on_each_pair's_order": {"agree": 10, "disagree": 0}, "mean_difference": 0.008, "mean_absolute_difference_as_percent_of_the_mean_size": 4.2, "mean_absolute_difference_in_changes_between_members_as_percent_of_their_mean_size": 4.6}}}, {"quantity": "binding of the last atom, against a lone adatom, in eV", "methods_and_checks": ["Slab DFT in our DFT code, on the lowest flat and heaped clusters that a search with learned potentials and DFT found. Each semilocal method relaxed those, and any hybrid's or VASP's values are single points. A positive binding is a gain. One that breaks or much stretches a bond of the slab counts as reacted, and is used only where no other was found, or where most clusters react. A cluster is heaped if an atom sits on top of others, or stands over 1.2 Å above one and clearly further from the slab, so an upright one counts. Any other is called flat, and can be tilted, puckered or even three-dimensional. Either may be a saddle. This method missed our own marks against measurements. In r²SCAN+rVV10, dimers' binding on metals had a median error of 47% (0.09 eV; always guessing the measured median gives 34%), too strong in 6 of 14, with the right sign in 10 of 11 changes over 0.1 eV. Lone atoms' binding, nearly all on metals, had a median error of 26% (0.53 eV; always guessing the measured median gives 15%), too strong in 21 of 26, with the right sign in 48 of 62 changes over 0.1 eV. Whether the flat cluster of six is the lower gave the observed wetting in 50 of 59 pairs, and wrongly said 'wets' in 9 and 'does not wet' in 0, while guessing that metals alone are wetted gets 50. No nitride, silica or passivated face was among these. The search can miss a form's lowest cluster, and the slab, its mesh or a sheet's cell can be too small. A search of twice the effort from another seed, on 25 random pairs whose surface mostly stays intact, ended over 0.1 eV lower for 8 of 129 structures and as much higher for 1 (by at most 1.2 eV, or 11% of that one's binding against free atoms). It found 6 forms that the first hadn't, and missed 3. With a denser mesh (and a metal one layer thicker) or a wider sheet, the binding per atom of 12 clusters of four against free atoms moved by at most 0.09 eV (2%). Heaped less flat moved by at most 0.11 eV (10% of its mean size), but for one case whose new search missed the lowest heap, by 2.0 eV."], "members": [{"member": "2 atoms", "note": "Its own record lists doubts.", "r²SCAN+rVV10": 0.56, "RPBE": 0.43, "PBEsol": 0.65}, {"member": "3 atoms", "note": "Its own record lists doubts.", "r²SCAN+rVV10": 0.84, "RPBE": 0.68, "PBEsol": 0.92}, {"member": "4 atoms", "note": "Its own record lists doubts.", "r²SCAN+rVV10": 0.69, "RPBE": 0.54, "PBEsol": 0.73}, {"member": "5 atoms", "note": "Its own record lists doubts.", "r²SCAN+rVV10": 1.18, "RPBE": 1.05, "PBEsol": 1.39}, {"member": "6 atoms", "note": "Its own record lists doubts.", "r²SCAN+rVV10": 0.79, "RPBE": 0.58, "PBEsol": 0.82}], "agreement": {"margin": 0.05, "all methods": {"on_each_member's_sign": {"agree": 5, "disagree": 0}, "on_each_pair's_order": {"agree": 8, "disagree": 0, "too_close_to_tell": 2}}, "RPBE against r²SCAN+rVV10": {"on_each_member's_sign": {"agree": 5, "disagree": 0}, "on_each_pair's_order": {"agree": 8, "disagree": 0, "too_close_to_tell": 2}, "mean_difference": -0.156, "mean_absolute_difference_as_percent_of_the_mean_size": 19.2, "mean_absolute_difference_in_changes_between_members_as_percent_of_their_mean_size": 13.7}, "PBEsol against r²SCAN+rVV10": {"on_each_member's_sign": {"agree": 5, "disagree": 0}, "on_each_pair's_order": {"agree": 9, "disagree": 0, "too_close_to_tell": 1}, "mean_difference": 0.09, "mean_absolute_difference_as_percent_of_the_mean_size": 11.1, "mean_absolute_difference_in_changes_between_members_as_percent_of_their_mean_size": 29.5}}}, {"quantity": "energy per atom over the bulk metal, in eV", "methods_and_checks": ["Slab DFT in our DFT code, on the lowest flat and heaped clusters that a search with learned potentials and DFT found. Each semilocal method relaxed those, and any hybrid's or VASP's values are single points. A positive binding is a gain. One that breaks or much stretches a bond of the slab counts as reacted, and is used only where no other was found, or where most clusters react. A cluster is heaped if an atom sits on top of others, or stands over 1.2 Å above one and clearly further from the slab, so an upright one counts. Any other is called flat, and can be tilted, puckered or even three-dimensional. Either may be a saddle. This method missed our own marks against measurements. In r²SCAN+rVV10, dimers' binding on metals had a median error of 47% (0.09 eV; always guessing the measured median gives 34%), too strong in 6 of 14, with the right sign in 10 of 11 changes over 0.1 eV. Lone atoms' binding, nearly all on metals, had a median error of 26% (0.53 eV; always guessing the measured median gives 15%), too strong in 21 of 26, with the right sign in 48 of 62 changes over 0.1 eV. Whether the flat cluster of six is the lower gave the observed wetting in 50 of 59 pairs, and wrongly said 'wets' in 9 and 'does not wet' in 0, while guessing that metals alone are wetted gets 50. No nitride, silica or passivated face was among these. The search can miss a form's lowest cluster, and the slab, its mesh or a sheet's cell can be too small. A search of twice the effort from another seed, on 25 random pairs whose surface mostly stays intact, ended over 0.1 eV lower for 8 of 129 structures and as much higher for 1 (by at most 1.2 eV, or 11% of that one's binding against free atoms). It found 6 forms that the first hadn't, and missed 3. With a denser mesh (and a metal one layer thicker) or a wider sheet, the binding per atom of 12 clusters of four against free atoms moved by at most 0.09 eV (2%). Heaped less flat moved by at most 0.11 eV (10% of its mean size), but for one case whose new search missed the lowest heap, by 2.0 eV."], "members": [{"member": "2 atoms", "note": "Its own record lists doubts.", "r²SCAN+rVV10": 0.98, "RPBE": 0.68, "PBEsol": 0.95}, {"member": "3 atoms", "note": "Its own record lists doubts.", "r²SCAN+rVV10": 0.79, "RPBE": 0.53, "PBEsol": 0.75}, {"member": "4 atoms", "note": "Its own record lists doubts.", "r²SCAN+rVV10": 0.74, "RPBE": 0.48, "PBEsol": 0.7}, {"member": "5 atoms", "note": "Its own record lists doubts.", "r²SCAN+rVV10": 0.61, "RPBE": 0.35, "PBEsol": 0.54}, {"member": "6 atoms", "note": "Its own record lists doubts.", "r²SCAN+rVV10": 0.58, "RPBE": 0.35, "PBEsol": 0.53}], "agreement": {"margin": 0.04, "all methods": {"on_each_member's_sign": {"agree": 5, "disagree": 0}, "on_each_pair's_order": {"agree": 9, "disagree": 0, "too_close_to_tell": 1}}, "RPBE against r²SCAN+rVV10": {"on_each_member's_sign": {"agree": 5, "disagree": 0}, "on_each_pair's_order": {"agree": 9, "disagree": 0, "too_close_to_tell": 1}, "mean_difference": -0.262, "mean_absolute_difference_as_percent_of_the_mean_size": 35.4, "mean_absolute_difference_in_changes_between_members_as_percent_of_their_mean_size": 14.3}, "PBEsol against r²SCAN+rVV10": {"on_each_member's_sign": {"agree": 5, "disagree": 0}, "on_each_pair's_order": {"agree": 9, "disagree": 0, "too_close_to_tell": 1}, "mean_difference": -0.046, "mean_absolute_difference_as_percent_of_the_mean_size": 6.2, "mean_absolute_difference_in_changes_between_members_as_percent_of_their_mean_size": 9.2}}}]}